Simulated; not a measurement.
{"series": "Interstitials diffusing along the (100) twin boundary of HfO2 (monoclinic)", "what_changes": "the moving element or its charge", "about": "These values are gathered from the members' own records, and the series may have further members that aren't given here. A pair of members is compared in the methods that have both. The methods disagree on it if two put it in opposite orders, each by more than any stated margin, and it's otherwise too close to tell if one is within that margin. Signs are counted likewise. A percentage is null where the mean size is within the margin. Agreement between methods doesn't show that they're right.", "quantities": [{"quantity": "migration barrier in the easiest direction, in eV", "methods_and_checks": ["r²SCAN forms and saddles in the DFT code, from a learned potential's search, with the other methods as single points on those structures, scaled to their own lattices. They're at 0 K, with one defect in a small periodic cell. Each migration barrier counts from the lowest state in its own cell, so a boundary that binds the mover can have a higher one than the crystal and still carry more. A migration barrier leaves out the cost of forming the defect. A charged cell has no correction for its images. No antisites were sought. DD-PBE0 is a dielectric-dependent hybrid, whose share of exact exchange, 0.22, is one over r²SCAN's electronic permittivity of the host. This sort missed its lab check, of migration barriers in oxides. The mean error of r²SCAN was 2.69 eV for 6 measured activation energies, none in HfO₂ (75% of their size, with all of ours too low). Differences between movers in one oxide were off by 2.33 eV, or 166% of their measured size. A measured one can include the cost of forming the defect, which a migration barrier doesn't."], "members": [{"member": "H as an interstitial, at charge +1", "r²SCAN": 0.53, "HSE06": 0.53, "DD-PBE0": 0.53, "PBEsol": 0.5}, {"member": "H as an interstitial, at charge -1", "r²SCAN": 1.9, "HSE06": 1.9, "DD-PBE0": 1.89, "PBEsol": 1.84}, {"member": "the O interstitial, at charge -2", "r²SCAN": 0.21, "HSE06": 0.22, "DD-PBE0": 0.22, "PBEsol": 0.2}, {"member": "the O interstitial, at charge 0", "r²SCAN": 0.83, "HSE06": 1.18, "DD-PBE0": 1.14, "PBEsol": 0.69}, {"member": "Cu as an interstitial, at charge +1", "r²SCAN": 1.84, "HSE06": 1.89, "DD-PBE0": 1.87, "PBEsol": 1.83}, {"member": "La as an interstitial, or on a site beside an interstitial Hf atom, at charge +3", "r²SCAN": 2.77, "HSE06": 2.88, "DD-PBE0": 2.85, "PBEsol": 2.59}, {"member": "the Hf interstitial, at charge +4", "r²SCAN": 2.14, "HSE06": 2.11, "DD-PBE0": 2.09, "PBEsol": 2.11}], "agreement": {"margin": 0.05, "all methods": {"on_each_member's_sign": {"agree": 7, "disagree": 0}, "on_each_pair's_order": {"agree": 20, "disagree": 0, "too_close_to_tell": 1}}, "HSE06 against r²SCAN": {"on_each_member's_sign": {"agree": 7, "disagree": 0}, "on_each_pair's_order": {"agree": 20, "disagree": 0, "too_close_to_tell": 1}, "mean_difference": 0.07, "mean_absolute_difference_as_percent_of_the_mean_size": 5.4, "mean_absolute_difference_in_changes_between_members_as_percent_of_their_mean_size": 11.8}, "DD-PBE0 against r²SCAN": {"on_each_member's_sign": {"agree": 7, "disagree": 0}, "on_each_pair's_order": {"agree": 20, "disagree": 0, "too_close_to_tell": 1}, "mean_difference": 0.0529, "mean_absolute_difference_as_percent_of_the_mean_size": 4.8, "mean_absolute_difference_in_changes_between_members_as_percent_of_their_mean_size": 10.8}, "PBEsol against r²SCAN": {"on_each_member's_sign": {"agree": 7, "disagree": 0}, "on_each_pair's_order": {"agree": 20, "disagree": 0, "too_close_to_tell": 1}, "mean_difference": -0.0657, "mean_absolute_difference_as_percent_of_the_mean_size": 4.5, "mean_absolute_difference_in_changes_between_members_as_percent_of_their_mean_size": 6.7}}}, {"quantity": "migration barrier in the easiest direction less the perfect crystal's, in eV", "methods_and_checks": ["r²SCAN forms and saddles in the DFT code, from a learned potential's search, with the other methods as single points on those structures, scaled to their own lattices. They're at 0 K, with one defect in a small periodic cell. Each migration barrier counts from the lowest state in its own cell, so a boundary that binds the mover can have a higher one than the crystal and still carry more. A migration barrier leaves out the cost of forming the defect. A charged cell has no correction for its images. No antisites were sought. DD-PBE0 is a dielectric-dependent hybrid, whose share of exact exchange, 0.22, is one over r²SCAN's electronic permittivity of the host. This sort missed its lab check, of migration barriers in oxides. The mean error of r²SCAN was 2.69 eV for 6 measured activation energies, none in HfO₂ (75% of their size, with all of ours too low). Differences between movers in one oxide were off by 2.33 eV, or 166% of their measured size. A measured one can include the cost of forming the defect, which a migration barrier doesn't."], "members": [{"member": "H as an interstitial, at charge +1", "r²SCAN": 0.0, "HSE06": 0.0, "DD-PBE0": 0.0, "PBEsol": 0.0}, {"member": "H as an interstitial, at charge -1", "r²SCAN": 0.27, "HSE06": 0.27, "DD-PBE0": 0.27, "PBEsol": 0.27}, {"member": "the O interstitial, at charge -2", "r²SCAN": -0.02, "HSE06": -0.02, "DD-PBE0": -0.02, "PBEsol": -0.02}, {"member": "the O interstitial, at charge 0", "r²SCAN": -0.07, "HSE06": -0.07, "DD-PBE0": -0.07, "PBEsol": -0.07}, {"member": "Cu as an interstitial, at charge +1", "r²SCAN": -0.01, "HSE06": 0.0, "DD-PBE0": 0.0, "PBEsol": 0.02}, {"member": "La as an interstitial, or on a site beside an interstitial Hf atom, at charge +3", "r²SCAN": 0.23, "HSE06": 0.27, "DD-PBE0": 0.24, "PBEsol": 0.23}, {"member": "the Hf interstitial, at charge +4", "r²SCAN": -0.14, "HSE06": -0.17, "DD-PBE0": -0.16, "PBEsol": -0.07}], "agreement": {"margin": 0.05, "all methods": {"on_each_member's_sign": {"agree": 4, "disagree": 0, "too_close_to_tell": 3}, "on_each_pair's_order": {"agree": 14, "disagree": 0, "too_close_to_tell": 7}}, "HSE06 against r²SCAN": {"on_each_member's_sign": {"agree": 4, "disagree": 0, "too_close_to_tell": 3}, "on_each_pair's_order": {"agree": 16, "disagree": 0, "too_close_to_tell": 5}, "mean_difference": 0.00286, "mean_absolute_difference_as_percent_of_the_mean_size": 10.8, "mean_absolute_difference_in_changes_between_members_as_percent_of_their_mean_size": 12.4}, "DD-PBE0 against r²SCAN": {"on_each_member's_sign": {"agree": 4, "disagree": 0, "too_close_to_tell": 3}, "on_each_pair's_order": {"agree": 16, "disagree": 0, "too_close_to_tell": 5}, "mean_difference": 0.0, "mean_absolute_difference_as_percent_of_the_mean_size": 5.4, "mean_absolute_difference_in_changes_between_members_as_percent_of_their_mean_size": 5.9}, "PBEsol against r²SCAN": {"on_each_member's_sign": {"agree": 4, "disagree": 0, "too_close_to_tell": 3}, "on_each_pair's_order": {"agree": 14, "disagree": 0, "too_close_to_tell": 7}, "mean_difference": 0.0143, "mean_absolute_difference_as_percent_of_the_mean_size": 13.5, "mean_absolute_difference_in_changes_between_members_as_percent_of_their_mean_size": 14.6}}}]}